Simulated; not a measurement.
{"formula": "CrSbTe", "space_group": "P2_13", "property": "effective masses", "method": {"name": "r²SCAN without spin–orbit coupling or phonons, as the bare bands' conductivity masses, averaged over each edge's carriers at 300 K", "program": "The DFT code and BoltzTraP2 26.3.1", "known_error": "We have no test on magnets, whose masses depend strongly on the functional."}, "notes": ["The distance to the next band is the least at one k-point, among the states within 0.1 eV of the edge.", "A density-of-states mass is that of one band with both spins which would hold as many carriers.", "Spin–orbit coupling on its heavy atoms can change the masses markedly.", "The moments are held in their order, which a real crystal may have lost at 300 K. Another order, even of nearly the same energy, can halve or double a heavy mass.", "Coordinates of k are in the reciprocal axes of the conventional cell.", "The remaining notes are on the crystal's structure and ground state.", "r²SCAN can choose the wrong magnetic order, or give one to a crystal that really has none."], "caution": "Some of these results are doubtful; see the notes after them.", "values": {"electron_mass_mₑ": 1.3, "electron_density_of_states_mass_mₑ": 1.8, "effective_density_of_conduction_states_at_300_K_per_cm3": 5.9e+19, "conduction_bottom_at": "near k = (0.06, 0, 0)", "distance_to_the_next_conduction_band_of_its_spin_eV": 0.0, "distance_to_the_conduction_bottom_of_the_other_spin_eV": 0.61, "hole_mass_mₑ": 0.52, "hole_density_of_states_mass_mₑ": 2.1, "effective_density_of_valence_states_at_300_K_per_cm3": 7.7e+19, "valence_top_at": "near k = (0.3, 0.29, 0)", "distance_to_the_next_valence_band_of_its_spin_eV": 0.2, "distance_to_the_valence_top_of_the_other_spin_eV": 0.03}, "structure": {"cell": {"a": 6.674}, "sites": [["Cr", "4a", 0.2494, 0.2494, 0.2494], ["Sb", "4a", 0.6262, 0.6262, 0.6262], ["Te", "4a", 0.8705, 0.8705, 0.8705]], "relaxed_in": "r²SCAN", "starting_structure": "a guess, made by putting other elements into a known structure and scaling its cell"}, "ground_state": {"method": "r²SCAN", "program": "dft", "energy_above_hull_meV_per_atom": 39, "magnetic_order": "ferromagnetic"}, "notes_on_the_results": {"notes": ["The real crystal may be a metal, without these band edges.", "The remaining notes are on the crystal's structure and ground state.", "Without a U, the gap in r²SCAN of a compound with moments on an open d shell can be several times too narrow."]}, "run_times": {"this_property": ["r²SCAN single point with band energies, 6 runs (12 atoms, 128 k-points, spin-polarised): from 13 s (bands at 22 k-points) to 83 s (bands at 320 k-points) on 16 vCPUs (AMD EPYC), summing to 5.8 min.", "r²SCAN single point with band energies (12 atoms, 128 k-points, bands at 1 k-point, spin-polarised): 30 s on 4 vCPUs (AMD EPYC).", "BoltzTraP2, band interpolation and Boltzmann transport (12 atoms, 12 bands, 628 irreducible k-points): 33 s on 4 vCPUs (AMD EPYC).", "Together these used 97 vCPU-minutes."]}}